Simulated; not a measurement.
{"formula": "FrCaAsO4", "space_group": "P2_1/m", "property": "band gap", "method": {"name": "HSE06, without phonons or spin–orbit coupling, but for the values that name the coupling", "program": "dft", "known_error": "In our tests on crystals other than halides to which it gave 4 to 6 eV, HSE06 missed 14 measured band gaps by 0.4 eV on average, nearly always too narrow, and 28 edges of absorption by as much, either way."}, "notes": ["The change that spin–orbit coupling makes to the gap is from HSE06 made self-consistent with it.", "Coordinates of k are in the reciprocal axes of the conventional cell.", "The remaining notes are on the crystal's structure and ground state.", "Nearly all the compounds of Fr from which the hull is built are copies of like elements' compounds, so a missing competing phase is likelier than usual."], "structure": {"cell": {"a": 5.821, "b": 5.979, "c": 8.103, "beta": 107.72}, "sites": [["Fr", "2e", 0.2076, 0.25, 0.4343], ["Ca", "2e", 0.2894, 0.25, 0.961], ["As", "2e", 0.746, 0.25, 0.8537], ["O", "2e", 0.9132, 0.25, 0.7157], ["O", "2e", 0.9429, 0.25, 0.0556], ["O", "4f", 0.4456, 0.5283, 0.1705]], "relaxed_in": "r²SCAN", "starting_structure": "a guess, made by putting other elements into another crystal's structure, with its cell estimated from like compounds, by learned potentials and a fit to DFT's volumes"}, "values": {"band_gap_eV": 5.45, "gap_type": "direct", "valence_top_at": "Γ", "conduction_bottom_at": "Γ", "least_direct_gap_eV": 5.45, "band_gap_with_spin_orbit_eV": 5.45, "least_direct_gap_with_spin_orbit_eV": 5.45}, "ground_state": {"method": "r²SCAN", "program": "dft", "energy_above_hull_meV_per_atom": 0, "band_gap_eV": 4.45, "band_gap_with_spin_orbit_eV": 4.46, "magnetic_order": "none"}, "notes_on_the_results": {"notes": ["The valence bands are as high at the zone-boundary point k = (0, 0, 0.5), to within 0.01 eV."]}, "run_times": {"this_property": ["HSE06 single point with band energies (14 atoms, 24 k-points, bands at 4 k-points): 11 s on 16 vCPUs (AMD EPYC).", "HSE06 single point (14 atoms, 18 k-points): 9 s on 16 vCPUs (AMD EPYC).", "HSE06+SOC single point (14 atoms, 18 k-points): 3.4 min on 32 vCPUs (Intel Xeon).", "Together these used 1.9 vCPU-hours."]}}